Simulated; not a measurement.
{"material": "Fm-3m Pt(100) on F-43m ZnPo(100)", "family": "metals on semiconductors and insulators", "design": {"substrate": "ZnPo", "film": "Pt", "fit": 1}, "method": "Our DFT code. r²SCAN+rVV10 with PAW at 480 eV and a dipole correction, on two stoichiometric slabs that meet at one interface, in vacuum. A metal's slab is about 12 Å thick, and another's about 18 to 22 Å, or less in the densest crystals. The learned potential PET-MAD, with D3, thins the strained film, relaxes each slab's far face, and searches the placings of a few stored endings. It moves a magnetic metal, and some other magnets, only as a whole, and those thin as a usual metal does. For up to three pairs of endings, DFT then relaxes up to 6 Å on each side of the interface, with the rest of the film rigid, and the same atoms of each slab alone. The values are those of the pair with the highest work of separation less the cost of its two cuts, which is the potential's less what the bare slabs gain in DFT. Band edges are the unstrained bulk crystals' in HSE06, plus spin–orbit shifts from r²SCAN in VASP where an element is as heavy as Cu (in a magnet, only with Se, Br, Te or I). They are lined up by the atoms' potentials in each slab's middle, and followed to the interface along any field there. Where a metal's carriers enter r²SCAN's own bands, they are read just behind the relaxed atoms. The crystals were relaxed once beforehand in VASP's r²SCAN+rVV10, and PET-MAD ranked their faces.", "check_against_measurements": {"summary": "The barriers were compared with published measurements on 249 pairs, whatever face was measured and with a pair's two barriers related by its measured gap, and were 0.45 eV off for electrons and 0.53 for holes (root mean square), with the largest misses on wide gaps. Their differences between two substrates under one metal beat predicting none, though for electrons only narrowly without the gaps of over 5 eV, but those between two metals on one substrate didn't: they were 0.44 eV off against 0.38, though 70% of those measured at 0.2 eV or more had the right sign. The works were compared with those of 62 pairs, mostly from liquid drops on ceramics or glass and then raised by 28% (the median by which the solid metals' calculated surface energies exceed their liquids' measured surface tensions), and were 0.76 J/m² too high on average, most of all on nitrides, SiC and diamond, and their differences were worse than predicting none (1.04 against 0.54 J/m²). The dipole is unchecked. Where two metals' barriers were calculated to differ by 0.65 eV or more, the measured difference was typically a third of that, so a ranking of metals is the calculation's, and may not hold in real contacts. The 25 electron barriers that were calculated at 0.6 eV or less, with 1.5 eV or more for holes, were 0.5 eV too low on average. About a fifth of the library was added after this comparison: most of its magnets, ordered alloys and semimetals, every crystal of over 24 atoms, and those with Pr, Nd or a noble gas. Eleven electron barriers with those metals, seven of them Cr's, were then 0.77 eV off, or 0.43 without Cr on BN, which was 2.2 eV too low. Three more were stopped unfinished.", "properties": {"electron barrier": {"bar": "missed, with an error in a change of substrate of 0.63 eV, against a bar of 0.40 and 1.31 for predicting no change", "least_change_taken_as_resolved": "0.65 eV"}, "hole barrier": {"bar": "missed, with an error in a change of substrate of 0.80 eV, against a bar of 0.40 and 1.71 for predicting no change", "least_change_taken_as_resolved": "0.8 eV"}}, "failed": {"a barrier's change between two metals on one substrate": "an error of 0.44 eV, against a bar of 0.40 and 0.38 for predicting no change", "work of separation": "an error in a change of 1.04 J/m², against a bar of 0.45 and 0.54 for predicting no change"}}, "known_limit": "Against measurements of liquid metals on crystals with a gap, this method's works of separation did worse than predicting no change. They are those of ideal, clean faces, and can be many times the measured ones, above all on diamond, SiC and nitrides.", "no_result": "ZnPo has no gap in HSE06 with spin–orbit coupling.", "run_times": ["r²SCAN+rVV10 potentials and edges of a bulk crystal in our DFT code (2 atoms): 3 s on 16 vCPUs (AMD EPYC).", "HSE06 band edges of a bulk crystal in our DFT code (2 atoms): 11 s on 16 vCPUs (AMD EPYC).", "structure search with the learned potential PET-MAD and D3 (58 atoms): 160 s on 16 vCPUs (AMD EPYC)."]}